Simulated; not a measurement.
{"formula": "InTa2Te4", "space_group": "Imm2", "property": "orbital make-up of the electronic states", "method": {"name": "r²SCAN+rVV10, with Löwdin's projections of the states", "program": "our DFT code", "known_error": "In our tests on 61 crystals, our DFT code and VASP agreed within 0.05 eV on a centre and 1 point on a share nine times in ten, but another choice of orbitals often changes a share by 10 to 60% of itself, and typically moves a centre by 0.1 eV, or by 0.3 for an early metal's d and 0.7 for a metal's p."}, "notes": ["Our DFT code projects the states on free atoms' orbitals, made orthogonal by Löwdin's method, and our own script averages over energy, so counts and shares are approximate.", "A shell's centre is the mean energy of the middle 80% of its filled states, over all its element's atoms, and its marks are the means around their 10% and 90% points. Its count includes its share of the bonds, so a formally empty shell has one too.", "Energies are from the Fermi level, and states are counted down to −17 eV. A shell may have gaps between its marks, so its centre is a mean and needn't be a level. Weight in a distant band can pull a mark far out, and the centre too.", "Densities of states are of both spins, and are converged to about 5%, except beside narrow peaks and in dips. Those at the Fermi level are averaged over about 0.1 eV, so beside a steep edge they take in its tail.", "The rest of the states lies in shells that aren't named, such as most elements' outer s, or in no orbital, as between the atoms. Most metals' empty p shells aren't projected on, so their neighbours' counts and shares take in part of that weight.", "These states are calculated without spin–orbit coupling, which would split In 5p, Ta 5d and Te 5p."], "values": {"filled_shells": {"In 5s": {"electrons_per_atom": 1.8, "centre_eV": -3.95, "lower_mark_eV": -6.7, "upper_mark_eV": -1.2}, "In 5p": {"electrons_per_atom": 1.2, "centre_eV": null, "lower_mark_eV": null, "upper_mark_eV": -1.2}, "Ta 5d": {"electrons_per_atom": 4.2, "centre_eV": -2.28, "lower_mark_eV": -7.0, "upper_mark_eV": -0.2}, "Te 5s": {"electrons_per_atom": 1.7, "centre_eV": -11.54, "lower_mark_eV": -12.5, "upper_mark_eV": -8.0}, "Te 5p": {"electrons_per_atom": 4.2, "centre_eV": -3.18, "lower_mark_eV": -5.5, "upper_mark_eV": -1.3}}, "states_at_the_fermi_level_per_eV_per_atom": 0.49, "mean_states_per_eV_per_atom_in_ranges_from_the_fermi_level": {"−1.5 to 0 eV": 0.55, "−0.3 to 0 eV": 0.76, "0 to 0.3 eV": 0.37, "0 to 1.5 eV": 0.22}, "shares_at_the_fermi_level_percent": {"Ta 5d": 74, "Te 5p": 14, "In 5p": 3, "In 5s": 1, "Te 5s": 1, "the rest": 5}, "states_at_the_fermi_level_per_eV_per_atom_of_its_element": {"In 5s": 0.05, "In 5p": 0.11, "Ta 5d": 1.26, "Te 5s": 0.012, "Te 5p": 0.12}}, "structure": {"cell": {"a": 3.719, "b": 17.239, "c": 6.423}, "sites": [["In", "2a", 0, 0, 0], ["Ta", "4d", 0, 0.2502, 0.0067], ["Te", "4d", 0, 0.1459, 0.672], ["Te", "4d", 0, 0.3533, 0.6742]], "relaxed_in": "r²SCAN+rVV10", "starting_structure": "a guess, made by putting other elements into another crystal's structure, and relaxing or resizing it with learned potentials"}, "ground_state": {"method": "r²SCAN+rVV10", "program": "our DFT code", "energy_above_hull_meV_per_atom": 94, "magnetic_order": "none"}, "notes_on_the_results": {"notes": ["Part of In 5p lies far down, among the s bands, which pull its lower mark down to −11.9 eV, and can pull its centre too, which comes out at −4.76 eV, so neither is given as a value.", "Within 1.5 eV of the Fermi level the density of states, per eV and atom and averaged over about 0.1 eV, is highest (0.98) at the lower end of that range. Within 1.5 eV of the Fermi level it is lowest (0.036) at +0.70 eV."]}, "run_times": {"this_property": ["Our DFT code, r²SCAN+rVV10 single point with density of states (7 atoms, 10×10×10 k-mesh, 18×18×18 k-mesh for the density of states): 97 s on 16 vCPUs (AMD EPYC)."]}}